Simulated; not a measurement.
{"property": "how strain changes a point defect's energies", "host": "zinc-blende GaAs", "formula": "GaAs", "defect": "Mn on a site of Ga", "symbol": "Mn_Ga", "method": "Plane-wave PAW DFT, in a supercell of 256 sites with one k-point away from Γ, Gaussian smearing of 0.01 eV and no symmetry, at 0 K and without vibrations, dispersion or spin–orbit coupling. Each charge starts from its own lowest site, structure and spin, which a search of many sites, rebonded shapes and random moves had found in r²SCAN and HSE06, without strain. HSE06 relaxed the atoms to 0.005 eV/Å without strain, and to 0.01 at each strain of the series. DD-r²SCAN and r²SCAN each moved the atoms again, without strain. Each method has its own lattice and elastic constants, and its cutoff's middle is 390 eV in HSE06, 570 eV in DD-r²SCAN and 570 eV in r²SCAN. DD-r²SCAN is a dielectric-dependent global hybrid on r²SCAN, whose 8.6% of exact exchange is the inverse of r²SCAN's optical permittivity. G₀W₀ gives only the slope of the host's gap, on r²SCAN's orbitals and lattice and among 6×6×6 k-points, and warned that its gap or screening isn't converged. Each relaxed cell was searched for lower electronic states, with an open shell's net spin held. A strained one starts from the unstrained structure and magnetic order, so another form may come lower under strain. Dipoles come from the stress less the perfect supercell's, averaged over the defect's own symmetry. Charged formation energies have Kumagai and Oba's correction, with r²SCAN's static permittivity and its slope in the strain. Their dipoles take the band edge's own slope, in place of the program's estimated offset.", "known_error": "Against measurements, and as a share of their mean size, HSE06 missed the volumes of 12 dopants in Si, Ge, GaAs and diamond by 20% on average, the pressure shifts of 16 levels in Si, Ge, GaAs and InP by 19%, and the traceless dipoles of 6 defects in Si and diamond by 26%, with every clear sign right. Most of those levels' shifts are largely the band's own. No other host was checked, and so no oxide or nitride.", "definitions": "Strain and stress are positive in tension. The conventional cell's a lies along x and its b in the plane of x and y, and tensors are listed as xx, yy, zz, yz, xz and xy. The elastic dipole is minus the formation energy's slope in the strain, with the atoms' chemical potentials fixed. The relaxation volume is that energy's slope in the pressure, where 1 Å³ is 6.24 meV/GPa. It's the crystal's change of volume at a fixed number of sites. An atom's listed neighbours are only its nearest, and may leave out bonds that are over about a tenth longer. A charged defect's values depend on where its electrons go, and have the Fermi level tied to the valence band's top unless they name the conduction band. Where a strain splits either edge, dipoles and slopes take its mean, while the series takes the highest valence state and the lowest conduction one. Under biaxial strain the crystal is a film on the named plane with a free face, and under uniaxial stress a bar along the named direction with free sides, both by linear elasticity. Planes or directions that are alike in HSE06 are listed apart where another method tells them apart. They may be alike only by chance. Otherwise that method's state has less symmetry, or a slight distortion was averaged away in HSE06, and then which of them is singled out is arbitrary. Slopes are for the printed orientation under each equivalent plane or direction. The series takes at each sign the one that lowers the energy most, as if the defect could turn. Each charge is oriented and turned by itself, so the difference of two charges' printed slopes needn't be a level's.", "notes": ["In r²SCAN the dipole of the charge 0 has other axes than in HSE06, so that state has turned or taken another distortion.", "At a biaxial strain of +1% in HSE06, the charge 0 may have changed its form, as its energy is 20 meV lower than the stresses account for."], "host_crystal": {"space_group": "F-43m", "a_b_c_Å": {"HSE06": [5.684, 5.684, 5.684], "DD-r²SCAN": [5.658, 5.658, 5.658], "r²SCAN": [5.668, 5.668, 5.668]}, "volume_per_atom_Å3": {"HSE06": 22.95, "DD-r²SCAN": 22.64, "r²SCAN": 22.76}, "bulk_modulus_GPa": {"HSE06": 72, "DD-r²SCAN": 75, "r²SCAN": 72}, "elastic_constants_in_HSE06_GPa": {"C11": 117, "C12": 50, "C44": 60}, "band_gap_eV": {"HSE06": 1.28, "DD-r²SCAN": 1.4, "r²SCAN": 0.96}, "gap_under_pressure_meV_per_GPa": {"HSE06": 117.0, "DD-r²SCAN": 113.3, "r²SCAN": 110.7, "G₀W₀": 123.9}, "dipole_to_add_per_unit_charge_for_the_conduction_band_in_HSE06_eV": [8.4, 8.4, 8.4, 0.0, 0.0, 0.0]}, "states": [{"charge": 0, "net_spin_μB": 4, "structure_in_HSE06": {"point_group_within_0.04_Å": "3m", "in_words": "One Mn has 4 As at 2.50 to 2.54 Å, and lies on a site of Ga, which in the perfect crystal has 4 neighbours at a mean 2.46 Å. The largest moments, in μB, are 4.40 on Mn and -0.11 on As.", "nearest_atoms_Å": ["Mn 0.00 0.00 0.00", "As -1.43 -1.48 -1.43", "As 1.48 1.43 -1.43", "As -1.43 1.43 1.48", "As 1.47 -1.47 1.47"]}, "Bader_charges_and_volumes_in_HSE06": "Mn +0.97 e and 15.8 Å³; the perfect host's As -0.82 e and 29.4 Å³; the perfect host's Ga +0.82 e and 16.5 Å³", "elastic_dipole_eV": {"HSE06": [1.9, 1.9, 1.9, 2.2, -2.2, 2.2], "DD-r²SCAN": [1.6, 1.6, 1.6, 2.2, -2.2, 2.2], "r²SCAN": [2.5, 2.5, -2.1, 0.0, 0.0, 0.0]}, "relaxation_volume_Å3": {"HSE06": 4.2, "DD-r²SCAN": 3.5, "r²SCAN": 2.2}, "slopes_of_the_formation_energy": {"meV_per_%_of_biaxial_strain": {"(0 0 1)": {"HSE06": -22, "DD-r²SCAN": -19, "r²SCAN": -68}, "(0 1 0), (1 0 0)": {"HSE06": -22, "DD-r²SCAN": -19, "r²SCAN": 17}}, "meV_per_%_of_strain_under_uniaxial_stress": {"[1 1 0]": {"HSE06": -33, "DD-r²SCAN": -32, "r²SCAN": -33}, "[1 -1 0]": {"HSE06": 12, "DD-r²SCAN": 13, "r²SCAN": -33}, "[1 0 -1], [0 1 1]": {"HSE06": -33, "DD-r²SCAN": -32, "r²SCAN": 8}, "[0 1 -1], [1 0 1]": {"HSE06": 12, "DD-r²SCAN": 13, "r²SCAN": 8}}}}, {"charge": -1, "net_spin_μB": 5, "structure_in_HSE06": {"point_group_within_0.04_Å": "-43m", "in_words": "One Mn has 4 As at 2.52 Å, and lies on a site of Ga, which in the perfect crystal has 4 neighbours at a mean 2.46 Å. The largest moments, in μB, are 4.51 on Mn.", "nearest_atoms_Å": ["Mn 0.00 0.00 0.00", "As -1.45 -1.45 -1.45", "As 1.45 1.45 -1.45", "As 1.45 -1.45 1.45", "As -1.45 1.45 1.45"]}, "Bader_charges_and_volumes_in_HSE06": "Mn +0.98 e and 15.8 Å³", "elastic_dipole_eV": {"HSE06": [2.2, 2.2, 2.2, 0.0, 0.0, 0.0], "DD-r²SCAN": [2.0, 2.0, 2.0, 0.0, 0.0, 0.0], "r²SCAN": [1.5, 1.5, 1.5, 0.0, 0.0, 0.0]}, "relaxation_volume_Å3": {"HSE06": 4.8, "DD-r²SCAN": 4.4, "r²SCAN": 3.4}, "relaxation_volume_with_the_Fermi_level_at_the_conduction_band_Å3": {"HSE06": -13.9, "DD-r²SCAN": -13.8, "r²SCAN": -14.3}, "slopes_of_the_formation_energy": {"meV_per_%_of_biaxial_strain": {"(0 0 1), (0 1 0), (1 0 0)": {"HSE06": -25, "DD-r²SCAN": -23, "r²SCAN": -18}}, "meV_per_%_of_strain_under_uniaxial_stress": {"[1 1 0], [1 -1 0], [1 0 -1], [0 1 1], [0 1 -1], [1 0 1]": {"HSE06": -12, "DD-r²SCAN": -11, "r²SCAN": -9}}}}], "levels": [{"transition": "(0/-1)", "above_the_valence_band_eV": {"HSE06": 0.07, "DD-r²SCAN": 0.15, "r²SCAN": 0.1}, "growth_of_its_distance_from_the_valence_band_meV_per_GPa": {"HSE06": 4, "DD-r²SCAN": 5, "r²SCAN": 8}, "growth_of_its_distance_from_the_conduction_band_meV_per_GPa": {"HSE06": 113, "DD-r²SCAN": 108, "r²SCAN": 103}}], "agreement_of_the_methods": "Each of the defect's volumes and slopes has 3 methods. Of the 13 that aren't close to zero, they differ on the sign of 3 (the biaxial slope for the charge 0 on (0 1 0), the uniaxial slope for the charge 0 on [1 -1 0] and the uniaxial slope for the charge 0 on [1 0 -1]), and their range is a median 36% of the largest size. They agree on the order of the charges' volumes.", "series_in_HSE06": {"hydrostatic_pressure": {"volume_change_%": [-1.5, 0.0, 1.5], "pressure_GPa": [1.12, 0.0, -1.04], "band_gap_eV": [1.413, 1.285, 1.158], "charge_0": {"change_in_formation_energy_meV": [28, 0, -29], "mean_distance_from_Mn_to_its_4_nearest_As_Å": [2.497, 2.511, 2.526]}, "charge_-1": {"change_in_formation_energy_meV": [33, 0, -34], "mean_distance_from_Mn_to_its_4_nearest_As_Å": [2.501, 2.515, 2.529]}, "(0/-1)_above_the_valence_band_eV": [0.079, 0.074, 0.068]}, "biaxial_strain_on_(0 0 1)_unless_another_is_named": {"strain_%": [-2.0, -1.0, 0.0, 1.0, 2.0], "stress_GPa": [-2.67, -1.29, 0.0, 1.2, 2.32], "volume_change_per_unit_strain": 1.15, "band_gap_eV": [1.392, 1.342, 1.285, 1.114, 0.947], "rise_of_the_valence_top_beyond_its_mean_slope_meV": [82, 39, 0, 72, 141], "what_spin–orbit_coupling_would_add_to_that_rise_meV": [1, 1, 0, -29, -48], "charge_0": {"change_in_formation_energy_meV": [-42, -13, 0, -70, -147], "mean_distance_from_Mn_to_its_4_nearest_As_Å": [2.488, 2.499, 2.511, 2.519, 2.53]}, "charge_-1": {"change_in_formation_energy_meV": [-41, -16, 0, -99, -199], "mean_distance_from_Mn_to_its_4_nearest_As_Å": [2.494, 2.504, 2.515, 2.526, 2.537]}, "(0/-1)_above_the_valence_band_eV": [0.074, 0.071, 0.074, 0.044, 0.022]}, "uniaxial_stress_along_[1 1 0]_unless_another_is_named": {"strain_%": [-1.0, 0.0, 1.0], "stress_GPa": [-1.25, 0.0, 1.19], "volume_change_per_unit_strain": 0.56, "band_gap_eV": [1.27, 1.285, 1.2], "rise_of_the_valence_top_beyond_its_mean_slope_meV": [59, 0, 34], "what_spin–orbit_coupling_would_add_to_that_rise_meV": [-24, 0, -7], "charge_0": {"direction": ["[1 -1 0]", null, "[1 1 0]"], "change_in_formation_energy_meV": [-42, 0, -34], "mean_distance_from_Mn_to_its_4_nearest_As_Å": [2.505, 2.511, 2.516]}, "charge_-1": {"change_in_formation_energy_meV": [-48, 0, -48], "mean_distance_from_Mn_to_its_4_nearest_As_Å": [2.51, 2.515, 2.52]}, "(0/-1)_above_the_valence_band_eV": [0.068, 0.074, 0.06]}}, "run_times": ["HSE06 relaxation and search for lower states of the perfect supercell, in the DFT code (256 atoms): 90 s on one H200.", "HSE06 relaxation and search for lower states, in the DFT code, 3 runs (256 atoms): 89 to 237 s each on one H200.", "HSE06 relaxations and searches for lower states under strain of the perfect supercell, in the DFT code, 4 runs (256 atoms): 169 to 311 s each on one H200.", "HSE06 relaxations and searches for lower states under strain, in the DFT code, 2 runs (256 atoms): 653 to 810 s each on one H200.", "DD-r²SCAN relaxation and search for lower states of the perfect supercell, in the DFT code (256 atoms): 180 s on one H100.", "DD-r²SCAN relaxation and search for lower states, in the DFT code, 2 runs (256 atoms): 173 to 228 s each on one H200.", "r²SCAN relaxation and search for lower states of the perfect supercell, in the DFT code (256 atoms): 332 s on 32 vCPUs (AMD EPYC).", "r²SCAN relaxation and search for lower states, in the DFT code, 2 runs (256 atoms): 681 to 1,735 s each on 32 vCPUs (AMD EPYC, Intel Xeon)."]}